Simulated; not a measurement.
{"formula": "CdSn2F6", "space_group": "P-1", "property": "electric field gradients and quadrupole couplings", "method": {"name": "r²SCAN+rVV10", "program": "dft", "known_error": "In our tests on 74 crystals, 83 quadrupole couplings of various elements lay typically 10% from the measured ones, and within 25% four times in five, though small ones can be far off."}, "notes": ["The gradients are for atoms at rest. Vzz is the tensor's principal value of largest size. A site's number counts its element's sites in the structure's order.", "Spin–orbit coupling is left out, which can move the gradients at and beside Sn. In our tests it moved some heavy elements' by next to nothing, and Bi's in Bi₂Se₃ by over half.", "The remaining notes are on the crystal's structure and ground state.", "The gap of a halide in r²SCAN+rVV10 is typically 25 to 35% too narrow, by our tests."], "caution": "Some of these results are doubtful; see the notes after them.", "structure": {"cell": {"a": 4.33, "b": 7.083, "c": 9.572, "alpha": 99.58, "beta": 101.15, "gamma": 92.99}, "sites": [["Cd", "2i", 0.1063, 0.2455, 0.4515], ["Sn", "2i", 0.1286, 0.7088, 0.2207], ["Sn", "2i", 0.4882, 0.2367, 0.1356], ["F", "2i", 0.0224, 0.8213, 0.8071], ["F", "2i", 0.1139, 0.538, 0.3856], ["F", "2i", 0.1494, 0.9247, 0.3974], ["F", "2i", 0.3937, 0.2893, 0.6835], ["F", "2i", 0.4161, 0.9432, 0.1137], ["F", "2i", 0.4372, 0.7624, 0.6399]], "relaxed_in": "r²SCAN+rVV10", "starting_structure": "a guess, made by putting other elements into another crystal's structure, and relaxing or resizing it with learned potentials"}, "values": {"sites": {"Cd": {"Vzz_1e21_V_per_m2": 3.02, "asymmetry": 0.19, "Vzz_axis": "at 72° to its shortest bond (to F)"}, "Sn1": {"Vzz_1e21_V_per_m2": -25.2, "asymmetry": 0.06}, "Sn2": {"Vzz_1e21_V_per_m2": -25.0, "asymmetry": 0.1}, "F1": {"Vzz_1e21_V_per_m2": 6.16, "asymmetry": 0.82}, "F2": {"Vzz_1e21_V_per_m2": 7.56, "asymmetry": 0.92}, "F3": {"Vzz_1e21_V_per_m2": 8.76, "asymmetry": 0.7}, "F4": {"Vzz_1e21_V_per_m2": 8.06, "asymmetry": 0.7}, "F5": {"Vzz_1e21_V_per_m2": 8.43, "asymmetry": 0.46}, "F6": {"Vzz_1e21_V_per_m2": -7.27, "asymmetry": 0.5}}}, "ground_state": {"method": "r²SCAN+rVV10", "program": "dft", "energy_above_hull_meV_per_atom": 3, "magnetic_order": "none"}, "notes_on_the_results": {"notes": ["Where the asymmetry is near 1, Vzz's sign and axis say little."]}, "run_times": {"this_property": ["r²SCAN+rVV10 single point with electric field gradients (18 atoms, 162 k-points): 21 s on 16 vCPUs (Intel Xeon)."]}}